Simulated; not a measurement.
{"film": "amorphous In–Ga–Zn oxide (In:Ga:Zn = 10:1:1)", "defect": "an oxygen vacancy", "series": "Oxygen vacancies in amorphous In–Ga–Zn oxide (In:Ga:Zn = 10:1:1), from site to site", "method": "Plane-wave PAW DFT in our DFT code, at the one k-point (¼, ¼, ¼) and at the film's own fixed lattice. r²SCAN found the structures, with the middle of a smooth cutoff at 330 eV in the searches and then at 540 eV. HSE06, DD-PBE0 and HISS are single points at those structures, at 510 eV. DD-PBE0 has 1/ε∞ = 0.25 of exact exchange, by the film's calculated ε∞, and HISS is a double range-separated hybrid. An even number of electrons was relaxed without spin, and then tested for a lower magnetic state in r²SCAN, but in the hybrids only at saddles with a narrow gap. \"HSE06, relaxed\" is no single point, but has each structure converged again in HSE06. At each charge DFT relaxed starting structures about the site, and for a full shell that stayed there a learned potential proposed more. The lowest form at the site was taken, which needn't be the lowest in the cell. Where hops were searched, it then settled, step by step, into any lower minimum that it reaches with its electrons kept, either over less than 0.2 eV or, if that minimum is no hop away, by a way no higher than its lowest hop. Values are for the settled form unless they say otherwise. A vacancy lies at that O site of the perfect film which is left over when all O are matched to those by the least movement, so it can move while trapped electrons stay on some of the same metals. An ionised one often settles at another site, and its main level then includes that move. Annealing, which wasn't done, would let an ionised one find lower sites and the glass close up further about it, and so raise its levels. A hop moves an O or H by over 1.5 Å to another site, or changes what an H is bonded to. It keeps any trapped electrons at every minimum and saddle on its way, and in r²SCAN has a barrier back of at least 0.15 eV. Its barrier is r²SCAN's highest saddle over the start, with no zero-point energy or correction for images. Where it has several, those within 0.1 eV of that one were tested too, and some lower ones, as where its prefactor is large. Its rate adds the waiting time over any of them that lengthens the wait by a quarter or more in some method. An untested one may still be the slowest. A rate is along that one way, and counts no time in any minimum but the start. A hop's end may fall further. A single hop may be undone, so these aren't the activation energies of diffusion. Climbing-image nudged elastic bands (NEBs) ran towards the likeliest neighbouring minima. A saddle was sought at each hump, and any that converged was relaxed down both sides, until saddles, or NEBs with no hump, joined the two ends, or a few rounds had run. The lowest hops found are given, with each sort of end in turn. Rates are from harmonic transition-state theory with quantum modes and no thermal expansion, times Skodje and Truhlar's tunnelling factor for a parabolic barrier. A prefactor is one saddle's rate divided by exp(−barrier/kT), so it includes the zero-point energy, which the barrier leaves out. Every method's rate has r²SCAN's prefactor, in which any other mode within 15 cm⁻¹ of zero counts as 15. The modes are the whole cell's, at the lower cutoff. Structures and charges are r²SCAN's. In, Ga and Zn count as bonded to O within 2.65, 2.35 and 2.5 Å, and to H within 2.45, 2.2 and 2.25. A bond to O is broken or made if it passes that by 0.15 Å on both sides. Coordinates are in Å from the O, the vacant site, the H or the middle of two H.", "film's_making": "The film is modelled by 7 cubic, periodic and stoichiometric cells of 177 atoms, with no surface and no hydrogen of their own. A learned potential cooled each from a melt, at 30 K/ps from 1,900 to 700 K, at no pressure. Most compositions were cooled more slowly, but those like this one then tend to crystallise. 1 more of this film's cells was dropped for beginning to crystallise. r²SCAN relaxed the cells to zero pressure, though a cube keeps a shear stress of about 1 GPa, and aged them: it put a vacancy (neutral, and +2) or a proton at each O, or a hydride beside each metal atom, relaxed, undid that and relaxed again, and kept any form that was over 0.04 eV lower with no O–O or metal–metal bond. A wider search can still find lower ones. A sputtered or ALD film isn't made so, and its structure may differ.", "known_errors": "At 34 sites r²SCAN's search was repeated with twice the effort and another seed. Of their 50 lowest barriers, 37 stayed within 0.05 eV. The rest moved by a median of 24%, and three several-fold, mostly as the defect began in another form. At the full cutoff and with opposite finite differences, 12 hops' r²SCAN prefactors moved by 0.08 of a decade (root mean square; 20%), but the harmonic approximation itself wasn't tested. Converged again in cells eight times as large, in r²SCAN at the lower cutoff, 61 barriers moved by 0.10 eV (root mean square; 12% of their mean), and most where the defect rearranges the film widely. Nine more had saddles whose filled level lay over r²SCAN's conduction edge or within 0.3 eV of it, and at least four of those ionised. Even with their electrons kept at the defect, the nine fell by 25% on average (17% in HSE06 at those structures), and two by over 75%. At the same structures, 31 r²SCAN barriers differed in VASP by 0.05 eV (root mean square; 6%). Against the RPA at the same structures, 36 barriers of defects with H were on average 12% lower in r²SCAN, and 7 to 8% in HSE06 and DD-PBE0, while HISS's scattered by 12%. For 24 of bare vacancies, the root mean square difference was 5% in HSE06 and DD-PBE0, 10% in r²SCAN and 14% in HISS. ", "lab_check": "We found no measured barrier or rate that is known to be this defect's, so these values are unchecked. Models of films' anneals and transistors' drift that were built on like calculations have missed their tests against measurements.", "cell": {"atoms": "In60 Ga6 Zn6 O105", "side_Å": 13.43, "film's_density_g/cm³": 6.57}, "site": "cell 7, site 128 (In2Ga), an O that was chosen at random, apart from its cell's others", "charges": [{"charge": "+2", "start": {"vacant_O_site_in_the_perfect_film,_which_isn't_the_chosen_one": {"its_metals_(and_how_many_O_each_has)": "In at 2.07 Å (6 O), In at 2.07 Å (5 O), In at 2.31 Å (5 O), In at 2.34 Å (6 O)", "Bader_charge_e": -1.29, "electron's_potential_energy_over_the_mean_at_O_eV": 0.14}}, "search": "24 relaxations at neighbouring places, 45 NEBs and 51 saddles", "hops": [{"hop": "the vacancy moves", "saddles_on_the_way": 1, "film's_change": {"furthest_move": "O by 1.92 Å", "move_over_0.5_Å": "1 O", "bonds_broken": "1 In–O", "bonds_made": "2 In–O"}, "saddle": {"its_unstable_mode_moves_most": "O", "moving_O's_metals": "In at 2.01 Å (5 O), In at 2.05 Å (5 O), In at 2.57 Å (6 O)", "atoms_within_3.5_Å_of_the_moving_O_xyz": "O 0.00 0.00 0.00; In 0.29 -0.09 1.99; In 0.65 0.65 -1.83; In -2.49 -0.54 0.31; O 1.30 -1.47 -1.94; O -1.89 -1.58 -1.35; In 2.27 -1.65 -0.02; O -1.38 -1.45 1.99; O 0.96 2.61 -1.02; O 1.56 1.68 2.07; O 2.15 -1.07 2.14; O 1.00 -3.24 0.38; O -0.82 0.81 -3.27", "imaginary_wavenumber_cm⁻¹": 157}, "end": {"metals_about_the_emptied_site": "In4"}, "end_over_the_start_eV": {"r²SCAN": -0.55, "HSE06": -0.65, "DD-PBE0": -0.66, "HISS": -0.79, "HSE06, relaxed": -0.64}, "barrier_eV": {"r²SCAN": 0.21, "HSE06": 0.22, "DD-PBE0": 0.22, "HISS": 0.21, "HSE06, relaxed": 0.22}, "barrier's_range_across_methods": {"eV": 0.01, "percent_of_their_mean": 6}, "zero-point_change_eV": -0.01, "rates": {"100 °C": {"prefactor_THz": 2.6, "log10_of_the_rate_per_second": {"r²SCAN": 9.6, "HSE06": 9.5, "DD-PBE0": 9.5, "HISS": 9.6, "HSE06, relaxed": 9.4}, "range_in_decades": 0.2}, "250 °C": {"prefactor_THz": 2.6, "log10_of_the_rate_per_second": {"r²SCAN": 10.4, "HSE06": 10.3, "DD-PBE0": 10.3, "HISS": 10.4, "HSE06, relaxed": 10.3}, "range_in_decades": 0.1}, "400 °C": {"prefactor_THz": 2.6, "log10_of_the_rate_per_second": {"r²SCAN": 10.8, "HSE06": 10.8, "DD-PBE0": 10.8, "HISS": 10.8, "HSE06, relaxed": 10.8}, "range_in_decades": 0.1}}}, {"hop": "the vacancy moves", "saddles_on_the_way": 2, "at_the_highest": "a rearrangement on the way", "film's_change": {"furthest_move": "O by 1.79 Å", "move_over_0.5_Å": "16 O, 7 In and 1 Ga", "bonds_broken": "9 In–O and 1 Zn–O", "bonds_made": "11 In–O and 1 Ga–O"}, "saddle": {"its_unstable_mode_moves_most": "O", "moving_O's_metals": "In at 2.14 Å (5 O), In at 2.17 Å (6 O), In at 2.21 Å (5 O)", "atoms_within_3.5_Å_of_the_moving_O_xyz": "O 0.00 0.00 0.00; In -0.28 2.09 0.35; In -0.61 -2.06 0.30; In 1.03 -0.05 -1.96; In -2.35 0.15 -1.25; O 0.56 -2.09 -1.63; O 0.93 2.10 -1.57; In 1.58 -0.59 2.44; O -2.89 -0.18 0.72; O -1.69 2.29 -1.16; O 0.06 -1.91 2.42; O -1.40 1.84 2.10; O 2.94 -0.36 -1.12; O -2.28 -2.07 -1.03; O -1.47 -0.50 -3.13", "imaginary_wavenumber_cm⁻¹": 119}, "end": {"metals_about_the_emptied_site": "In3"}, "end_over_the_start_eV": {"r²SCAN": 0.2, "HSE06": 0.38, "DD-PBE0": 0.38, "HISS": 0.42, "HSE06, relaxed": 0.43}, "barrier_eV": {"r²SCAN": 0.53, "HSE06": 0.58, "DD-PBE0": 0.58, "HISS": 0.61, "HSE06, relaxed": 0.57}, "barrier's_range_across_methods": {"eV": 0.07, "percent_of_their_mean": 13}, "zero-point_change_eV": -0.02, "other_saddles_that_slow_it": [{"over_r²SCAN's_highest_eV": {"r²SCAN": -0.07, "HSE06": -0.05, "DD-PBE0": -0.05, "HISS": -0.09}, "imaginary_wavenumber_cm⁻¹": 111, "zero-point_change_eV": 0.0, "prefactor_THz": {"100 °C": 0.36, "250 °C": 0.36, "400 °C": 0.35}}], "rates": {"100 °C": {"prefactor_THz": 37.0, "log10_of_the_rate_per_second": {"r²SCAN": 5.3, "HSE06": 4.4, "DD-PBE0": 4.4, "HISS": 4.5, "HSE06, relaxed": 4.4}, "range_in_decades": 0.9}, "250 °C": {"prefactor_THz": 37.0, "log10_of_the_rate_per_second": {"r²SCAN": 7.1, "HSE06": 6.4, "DD-PBE0": 6.5, "HISS": 6.5, "HSE06, relaxed": 6.5}, "range_in_decades": 0.7}, "400 °C": {"prefactor_THz": 37.0, "log10_of_the_rate_per_second": {"r²SCAN": 8.1, "HSE06": 7.6, "DD-PBE0": 7.6, "HISS": 7.7, "HSE06, relaxed": 7.6}, "range_in_decades": 0.5}}, "notes": ["Its rates count the other saddle given too, while the barrier and the prefactor beside them are those of r²SCAN's highest alone. A height over it is from single points at both saddles, as the search left them, with spin tested only at a narrow gap. Relaxed HSE06 takes HSE06's."]}, {"hop": "the vacancy moves", "saddles_on_the_way": 1, "film's_change": {"furthest_move": "O by 2.15 Å", "move_over_0.5_Å": "5 O and 1 In", "bonds_broken": "4 In–O and 1 Zn–O", "bonds_made": "4 In–O and 1 Ga–O"}, "saddle": {"its_unstable_mode_moves_most": "O", "moving_O's_metals": "In at 2.02 Å (5 O), In at 2.03 Å (5 O), In at 2.60 Å (6 O)", "atoms_within_3.5_Å_of_the_moving_O_xyz": "O 0.00 0.00 0.00; In -0.85 1.62 -0.85; In 1.38 -1.08 1.02; In -0.88 0.72 2.34; O -0.14 -2.52 1.16; O -2.06 1.75 0.94; In -0.97 -2.56 -0.87; O -2.79 -0.84 -0.62; O 0.90 -0.32 2.98; O 0.67 1.40 -3.00; O 3.31 -0.47 0.79", "imaginary_wavenumber_cm⁻¹": 131}, "end": {"metals_about_the_emptied_site": "In4"}, "end_over_the_start_eV": {"r²SCAN": 0.35, "HSE06": 0.55, "DD-PBE0": 0.55, "HISS": 0.75}, "barrier_eV": {"r²SCAN": 0.65, "HSE06": 0.81, "DD-PBE0": 0.81, "HISS": 0.97, "HSE06, relaxed": 0.76}, "barrier's_range_across_methods": {"eV": 0.32, "percent_of_their_mean": 40}, "zero-point_change_eV": -0.06, "rates": {"100 °C": {"prefactor_THz": 27.0, "log10_of_the_rate_per_second": {"r²SCAN": 4.7, "HSE06": 2.5, "DD-PBE0": 2.6, "HISS": 0.4, "HSE06, relaxed": 3.1}, "range_in_decades": 4.3}, "250 °C": {"prefactor_THz": 22.0, "log10_of_the_rate_per_second": {"r²SCAN": 7.1, "HSE06": 5.6, "DD-PBE0": 5.6, "HISS": 4.0, "HSE06, relaxed": 6.0}, "range_in_decades": 3.1}, "400 °C": {"prefactor_THz": 20.0, "log10_of_the_rate_per_second": {"r²SCAN": 8.5, "HSE06": 7.3, "DD-PBE0": 7.3, "HISS": 6.1, "HSE06, relaxed": 7.6}, "range_in_decades": 2.4}}, "notes": ["At the end, relaxing in HSE06 led to another structure, with a move of 0.6 Å, so that has no value."]}]}, {"charge": "0", "start": {"vacant_O_site_in_the_perfect_film": {"its_metals_(and_how_many_O_each_has)": "Ga at 1.84 Å (4 O), In at 2.13 Å (6 O), In at 2.17 Å (5 O)", "Bader_charge_e": -1.31, "electron's_potential_energy_over_the_mean_at_O_eV": -0.36}, "trapped_electrons": {"of_the_highest_filled_level": "Ga with 3 O has 17% (and gains 0.62 e), In with 4 O has 15% (and gains 0.61 e)", "closest_of_those_metals": "Ga–In at 2.78 Å, against 3.31 in the perfect film"}}, "search": "11 relaxations at neighbouring places, 27 NEBs and 25 saddles", "ionising": "It can give electrons to the conduction band. In r²SCAN the lowest such way found has its top 0.47 eV over the start. That is only an upper bound, and has no rate, since the band lies well over its true edge at this k-point. That way is lower than any hop that was found at this charge, so in r²SCAN it would probably ionise first.", "hops": [{"hop": "the vacancy moves", "saddles_on_the_way": 3, "film's_change": {"furthest_move": "O by 3.08 Å", "move_over_0.5_Å": "7 O, 2 Ga and 4 In", "bonds_broken": "6 In–O and 1 Zn–O", "bonds_made": "5 In–O"}, "saddle": {"its_unstable_mode_moves_most": "O", "moving_O's_metals": "Ga at 1.81 Å (3 O), Zn at 1.87 Å (4 O)", "atoms_within_3.5_Å_of_the_moving_O_xyz": "O 0.00 0.00 0.00; Ga 1.71 -0.02 0.58; Zn -0.80 0.49 -1.62; In 0.00 -0.53 2.74; O 2.61 -0.38 -1.10; O -0.40 1.65 2.33; O -1.41 2.36 -1.05; In -0.17 2.90 0.58; O 2.21 1.67 1.26; O -2.67 0.00 -1.74; In -0.12 -3.29 0.36; O -1.50 -2.79 -1.11; O 0.16 0.62 -3.35", "imaginary_wavenumber_cm⁻¹": 128}, "end": {"trapped_electrons": {"of_the_highest_filled_level": "Zn with 3 O has 19% (and gains 0.44 e), Ga with 3 O has 18% (and gains 0.66 e)", "closest_of_those_metals": "Zn–Ga at 2.51 Å, against 3.37 in the perfect film"}, "metals_about_the_emptied_site": "In2GaZn"}, "end_over_the_start_eV": {"r²SCAN": -0.16, "HSE06": -0.04, "DD-PBE0": -0.04, "HISS": 0.15, "HSE06, relaxed": -0.08}, "barrier_eV": {"r²SCAN": 1.24, "HSE06": 1.47, "DD-PBE0": 1.49, "HISS": 1.86, "HSE06, relaxed": 1.44}, "barrier's_range_across_methods": {"eV": 0.62, "percent_of_their_mean": 41}, "zero-point_change_eV": -0.12, "other_saddles_that_slow_it": [{"over_r²SCAN's_highest_eV": {"r²SCAN": -0.35, "HSE06": -0.24, "DD-PBE0": -0.16, "HISS": 0.11}, "imaginary_wavenumber_cm⁻¹": 59, "zero-point_change_eV": -0.16, "prefactor_THz": {"100 °C": 520000.0, "250 °C": 310000.0, "400 °C": 250000.0}}], "rates": {"100 °C": {"prefactor_THz": 12000.0, "log10_of_the_rate_per_second": {"DD-PBE0": -4.0}}, "250 °C": {"prefactor_THz": 8200.0, "log10_of_the_rate_per_second": {"DD-PBE0": 1.6}}, "400 °C": {"prefactor_THz": 7000.0, "log10_of_the_rate_per_second": {"DD-PBE0": 4.7}}}, "notes": ["Its prefactor is unusually large, as the modes are much softer at the saddle. The harmonic rate may be too high.", "Its rates count the other saddle given too, while the barrier and the prefactor beside them are those of r²SCAN's highest alone. A height over it is from single points at both saddles, as the search left them, with spin tested only at a narrow gap.", "It has no rate in r²SCAN, HSE06, HISS and relaxed HSE06, where at another of its saddles the highest filled level lies over the conduction edge or within 0.3 eV of it."]}, {"hop": "the vacancy moves", "saddles_on_the_way": 3, "film's_change": {"furthest_move": "O by 2.02 Å", "move_over_0.5_Å": "9 O, 3 In, 1 Ga and 1 Zn", "bonds_broken": "6 In–O and 1 Zn–O", "bonds_made": "4 In–O and 1 Ga–O"}, "saddle": {"its_unstable_mode_moves_most": "O", "moving_O's_metals": "Ga at 1.79 Å (3 O), In at 2.15 Å (5 O)", "atoms_within_3.5_Å_of_the_moving_O_xyz": "O 0.00 0.00 0.00; Ga -0.17 1.78 0.07; In 0.19 -1.27 -1.72; O -0.42 -2.69 -0.37; Zn 2.25 1.04 -1.34; O -1.87 2.32 -0.23; In -2.21 -2.06 0.29; O 2.23 -0.84 -1.90; O 0.25 2.91 1.45", "imaginary_wavenumber_cm⁻¹": 106}, "end": {"trapped_electrons": {"of_the_highest_filled_level": "In with 4 O has 16% (and gains 0.65 e), Zn with 3 O has 13% (and gains 0.36 e), Ga with 3 O has 6% (and gains 0.24 e)", "closest_of_those_metals": "In–Zn at 2.69 Å, against 3.32 in the perfect film"}, "metals_about_the_emptied_site": "In2GaZn"}, "end_over_the_start_eV": {"r²SCAN": 1.26, "HSE06": 1.41, "DD-PBE0": 1.42, "HISS": 1.69, "HSE06, relaxed": 1.35}, "barrier_eV": {"r²SCAN": 1.57, "HSE06": 1.69, "DD-PBE0": 1.7, "HISS": 1.93, "HSE06, relaxed": 1.64}, "barrier's_range_across_methods": {"eV": 0.36, "percent_of_their_mean": 21}, "zero-point_change_eV": -0.07, "notes": ["It has no rate in r²SCAN, HSE06, DD-PBE0, HISS and relaxed HSE06, where at another of its saddles the highest filled level lies over the conduction edge or within 0.3 eV of it."]}], "notes": ["Its first way out only rearranged the O about it, while its electrons stayed on the same two metals. The search went on past such minima, and counted them as its own site."]}], "note_on_the_runs": "A run of rough relaxations has up to four, with the time of all and the steps of the longest.", "run_times": ["rough r²SCAN relaxations of a search, in our DFT code, 9 runs (176 atoms): 140 to 466 s each on 8 vCPUs (AMD EPYC, Intel Xeon).", "rough r²SCAN bands, with their saddles and descents, in our DFT code, 67 runs (176 atoms): 123 to 3,388 s each on 8 vCPUs (AMD EPYC, Intel Xeon).", "rough r²SCAN relaxations of a search, in our DFT code, 3 runs (176 atoms): 89 to 1,266 s each on 4 vCPUs (AMD EPYC, Intel Xeon).", "rough r²SCAN bands, with their saddles and descents, in our DFT code (176 atoms): 2,553 s on 4 vCPUs (AMD EPYC).", "r²SCAN saddle search and single point, in our DFT code, 7 runs (176 atoms): 234 to 1,238 s each on 8 vCPUs (AMD EPYC, Intel Xeon).", "single points in HSE06, DD-PBE0, HISS, with the search for lower states, in our DFT code, 10 runs (176 atoms): 45 to 103 s each on one H100.", "HSE06 saddle search and single point, in our DFT code, 5 runs (176 atoms): 41 to 78 s each on one H100.", "r²SCAN relaxation and single point, in our DFT code, 5 runs (176 atoms): 219 to 861 s each on 8 vCPUs (AMD EPYC, Intel Xeon).", "HSE06 relaxation and single point, in our DFT code, 5 runs (176 atoms): 25 to 35 s each on one H100.", "the whole cell's rough r²SCAN force constants, by finite differences, in our DFT code, 10 runs (176 atoms): 225 to 333 s each on one H100.", "rough r²SCAN bands, with their saddles and descents, in our DFT code, 4 runs (176 atoms): 17 to 50 s each on one H100.", "single points in r²SCAN, HSE06, DD-PBE0, HISS, with the search for lower states, in our DFT code, 9 runs (176 atoms): 43 to 328 s each on one H100."]}